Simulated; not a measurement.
{"series": "The slip by 1/2[1 -1 1] on (1 1 0) in bcc Nb, by normal strain", "what_changes": "the normal strain", "about": "These values are gathered from the members' own records, and the series may have further members that aren't given here. A pair of members is compared in the methods that have both. The methods disagree on it if two put it in opposite orders, each by more than any stated margin, and it's otherwise too close to tell if one is within that margin. Signs are counted likewise. A percentage is null where the mean size is within the margin. Agreement between methods doesn't show that they're right.", "quantities": [{"quantity": "the highest energy on the straight path, in mJ/m²", "methods_and_checks": [{"for": ["−3% of normal strain", "+3% of normal strain"], "about": "r²SCAN relaxed a member in the DFT code, with plane waves and PAW, and any other functional is a single point on that structure, scaled to its own volume but for HSE06 and TASK. The strain lies along the normal, with the plane's lattice held. Every functional's energy is at r²SCAN's constant normal stress, and counts the work done against that, which is most of the strain's effect, so their agreement on it says little. The energy of slip hasn't been checked against measurements. The effect of strain or of carriers hasn't been checked against measurements."}, {"for": ["none"], "about": "r²SCAN relaxed a member in the DFT code, with plane waves and PAW, and any other functional is a single point on that structure, scaled to its own volume but for HSE06 and TASK. The energy of slip hasn't been checked against measurements."}], "members": [{"member": "−3% of normal strain", "r2SCAN": 772.0, "PBEsol": 812.0, "RPBE": 737.0, "LDA": 830.0}, {"member": "none", "r2SCAN": 670.0, "PBEsol": 706.0, "RPBE": 633.0, "LDA": 720.0}, {"member": "+3% of normal strain", "r2SCAN": 585.0, "PBEsol": 622.0, "RPBE": 549.0, "LDA": 635.0}], "agreement": {"margin": 5.0, "all methods": {"on_each_member's_sign": {"agree": 3, "disagree": 0}, "on_each_pair's_order": {"agree": 3, "disagree": 0}}, "PBEsol against r2SCAN": {"on_each_member's_sign": {"agree": 3, "disagree": 0}, "on_each_pair's_order": {"agree": 3, "disagree": 0}, "mean_difference": 37.7, "mean_absolute_difference_as_percent_of_the_mean_size": 5.6, "mean_absolute_difference_in_changes_between_members_as_percent_of_their_mean_size": 2.1}, "RPBE against r2SCAN": {"on_each_member's_sign": {"agree": 3, "disagree": 0}, "on_each_pair's_order": {"agree": 3, "disagree": 0}, "mean_difference": -36.0, "mean_absolute_difference_as_percent_of_the_mean_size": 5.3, "mean_absolute_difference_in_changes_between_members_as_percent_of_their_mean_size": 1.1}, "LDA against r2SCAN": {"on_each_member's_sign": {"agree": 3, "disagree": 0}, "on_each_pair's_order": {"agree": 3, "disagree": 0}, "mean_difference": 52.7, "mean_absolute_difference_as_percent_of_the_mean_size": 7.8, "mean_absolute_difference_in_changes_between_members_as_percent_of_their_mean_size": 4.3}}}]}